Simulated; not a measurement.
{"material": "HfOsP", "structure_type": "space group P-62m", "space_group": "P-62m (189)", "method": "Plane-wave PAW DFT, on a perfect, fully ordered crystal. r²SCAN, PBEsol and RPBE each relaxed it at 0 K within its space group, and searched its primitive cell for a lower electronic or magnetic state. Each keeps its own lattice. The main method is r²SCAN, whose lattice and moments any further method takes, with no such search. Spin–orbit coupling is left out unless it's named. The values are thermal means at 295 K over the interpolated bands' Fermi surface, of both spins. ρλ is the resistivity times the mean free path if every state has the same path, and at equal specularity and reflection a lower one usually means that walls and grain boundaries cost less. Its mean is that of the mean conductivity. The ballistic conductance is per area of the named plane. Sheets are counted in the double-zone scheme where the space group sticks bands together. A separate HSE06 run did search for a lower state, and the doubts give its result. These values have no lab check of their own.", "conventional_cell_by_method": {"r²SCAN": {"a_A": 6.3829, "c_A": 3.8337}, "PBEsol": {"a_A": 6.3617, "c_A": 3.8082}, "RPBE": {"a_A": 6.4505, "c_A": 3.8689}}, "primitive_cell_in_r²SCAN": {"vectors_A": [[6.3829, 0.0, 0.0], [-3.1914, 5.5278, 0.0], [0.0, 0.0, 3.8337]], "fractional_sites": [["Hf", 0.417, 0.0, 0.0], ["Hf", 0.0, 0.417, 0.0], ["Hf", 0.583, 0.583, 0.0], ["Os", 0.7518, 0.0, 0.5], ["Os", 0.0, 0.7518, 0.5], ["Os", 0.2482, 0.2482, 0.5], ["P", 0.0, 0.0, 0.0], ["P", 0.3333, 0.6667, 0.5], ["P", 0.6667, 0.3333, 0.5]]}, "doubts": ["Some of these results are doubtful; see the notes after them."], "by_method": {"r²SCAN": {"rho_lambda_1e-16_ohm_m2": {"along a": 30.5, "along c": 8.14, "mean": 15.9}, "ballistic_conductance_1e15_S_m2": {"(0001)": 0.714, "(10-10)": 0.297, "(11-20)": 0.295, "(10-11)": 0.617, "mean over all planes": 0.471}, "area_of_both_spins_per_A2": 19.2, "mean_speed_1e5_m_s": 3.39, "states_per_eV_and_atom": 0.687}, "PBEsol": {"rho_lambda_1e-16_ohm_m2": {"along a": 32.5, "along c": 7.49, "mean": 15.4}, "ballistic_conductance_1e15_S_m2": {"(0001)": 0.765, "(10-10)": 0.289, "(11-20)": 0.286, "(10-11)": 0.654, "mean over all planes": 0.488}, "area_of_both_spins_per_A2": 19.9, "mean_speed_1e5_m_s": 3.31, "states_per_eV_and_atom": 0.703}, "RPBE": {"rho_lambda_1e-16_ohm_m2": {"along a": 33.6, "along c": 7.81, "mean": 16.0}, "ballistic_conductance_1e15_S_m2": {"(0001)": 0.734, "(10-10)": 0.278, "(11-20)": 0.276, "(10-11)": 0.628, "mean over all planes": 0.469}, "area_of_both_spins_per_A2": 19.1, "mean_speed_1e5_m_s": 3.25, "states_per_eV_and_atom": 0.72}, "r²SCAN with spin–orbit coupling": {"rho_lambda_1e-16_ohm_m2": {"along a": 35.5, "along c": 9.74, "mean": 18.9}, "ballistic_conductance_1e15_S_m2": {"(0001)": 0.595, "(10-10)": 0.25, "(11-20)": 0.244, "(10-11)": 0.517, "mean over all planes": 0.397}, "area_of_both_spins_per_A2": 16.2, "mean_speed_1e5_m_s": 3.53, "states_per_eV_and_atom": 0.527}, "LAK": {"rho_lambda_1e-16_ohm_m2": {"along a": 29.9, "along c": 8.56, "mean": 16.3}, "ballistic_conductance_1e15_S_m2": {"(0001)": 0.682, "(10-10)": 0.296, "(11-20)": 0.294, "(10-11)": 0.594, "mean over all planes": 0.459}, "area_of_both_spins_per_A2": 18.7, "mean_speed_1e5_m_s": 3.55, "states_per_eV_and_atom": 0.639}, "TASK": {"rho_lambda_1e-16_ohm_m2": {"along a": 30.2, "along c": 8.5, "mean": 16.3}, "ballistic_conductance_1e15_S_m2": {"(0001)": 0.684, "(10-10)": 0.295, "(11-20)": 0.294, "(10-11)": 0.597, "mean over all planes": 0.46}, "area_of_both_spins_per_A2": 18.7, "mean_speed_1e5_m_s": 3.58, "states_per_eV_and_atom": 0.648}, "HSE06": {"rho_lambda_1e-16_ohm_m2": {"along a": 28.4, "along c": 10.0, "mean": 17.6}, "ballistic_conductance_1e15_S_m2": {"(0001)": 0.595, "(10-10)": 0.297, "(11-20)": 0.295, "(10-11)": 0.529, "mean over all planes": 0.425}, "area_of_both_spins_per_A2": 17.3, "mean_speed_1e5_m_s": 3.88, "states_per_eV_and_atom": 0.523}}, "mean_rho_lambda": {"range_across_methods_as_percent_of_their_mean": 21.0, "over_copper's_in_the_same_functional": {"r²SCAN": 2.42, "PBEsol": 2.36, "RPBE": 2.31, "r²SCAN with spin–orbit coupling": 2.87, "LAK": 2.48, "TASK": 2.48, "HSE06": 2.68}}, "sheets_in_r²SCAN_at_0_K_with_at_least_1_percent_of_the_area": [{"copies": 1, "form": "open", "percent_of_the_area": 44.0, "mean_speed_1e5_m_s": 1.77}, {"copies": 1, "form": "open", "percent_of_the_area": 25.0, "mean_speed_1e5_m_s": 3.53}, {"copies": 2, "form": "open", "percent_of_the_area": 22.0, "mean_speed_1e5_m_s": 5.07}, {"copies": 3, "form": "closed, around electrons", "percent_of_the_area": 8.0, "mean_speed_1e5_m_s": 3.57}, {"copies": 1, "form": "closed, around holes", "percent_of_the_area": 1.1, "mean_speed_1e5_m_s": 3.29}], "percent_of_the_projected_states_within_0.1_eV_of_the_Fermi_level_in_r²SCAN": {"Hf s": 1, "Hf p": 1, "Hf d": 42, "Os s": 2, "Os p": 2, "Os d": 39, "P s": 2, "P p": 10, "P d": 2}, "notes_on_the_results": {"doubts": ["In r²SCAN and RPBE the program warned that its phonons hadn't converged with their meshes.", "Its lattice has imaginary harmonic phonons at 295 K in r²SCAN, PBEsol, RPBE and r²SCAN with spin–orbit coupling, of up to 8.1i meV. Whether the real crystal keeps this structure wasn't calculated.", "In HSE06 the program warned of a possible lower state, with a gap or unpaired spins, though true metals can get that warning too. A search of the primitive cell found none."]}, "run_times": ["r²SCAN relaxation of the crystal, with a search for lower electronic states, in the DFT code (9 atoms): 194 s on 32 vCPUs (Intel Xeon).", "PBEsol relaxation of the crystal, with a search for lower electronic states, in the DFT code (9 atoms): 117 s on 32 vCPUs (AMD EPYC).", "RPBE relaxation of the crystal, with a search for lower electronic states, in the DFT code (9 atoms): 52 s on 32 vCPUs (AMD EPYC).", "r²SCAN Fermi surface, in the DFT code (9 atoms): 71 s on 16 vCPUs (Intel Xeon Platinum 8488C).", "PBEsol Fermi surface, in the DFT code (9 atoms): 27 s on 16 vCPUs (Intel Xeon 6975P-C).", "RPBE Fermi surface, in the DFT code (9 atoms): 21 s on 16 vCPUs (AMD EPYC).", "r²SCAN with spin–orbit coupling Fermi surface, in the DFT code (9 atoms): 126 s on 16 vCPUs (Intel Xeon).", "LAK Fermi surface, in the DFT code (9 atoms): 54 s on 16 vCPUs (AMD EPYC 9755).", "TASK Fermi surface, in the DFT code (9 atoms): 79 s on 16 vCPUs (Intel Xeon).", "HSE06 Fermi surface, in the DFT code (9 atoms): 103 s on 16 vCPUs (Intel Xeon 6975P-C).", "HSE06 Fermi surface after a search for lower electronic states, in the DFT code (9 atoms): 465 s on 16 vCPUs (Intel Xeon 6975P-C)."]}